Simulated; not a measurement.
{"property": "nucleation of a metal on a surface: a small cluster, flat against heaped", "metal": "Rh", "atoms": 6, "substrate": "Ru(0001)", "series": ["Rh clusters on Ru(0001), by the number of atoms", "Clusters of 6 atoms on Ru(0001), by the metal", "Clusters of 6 Rh atoms, by the substrate"], "slab": "The slab was cut from the bulk crystal, and its lowest 32 atoms are held. Its cell has 64 atoms.", "method": "Plane-wave PAW DFT, with a dipole correction, a 3×3 k-mesh and 0.15 eV of Gaussian smearing, from which the energies are extrapolated to none. r²SCAN+rVV10 (cutoff 450 eV) chose the structures. RPBE (420 eV) and PBEsol (420 eV) relaxed those again wherever they give a value, with no wider search. Each of these has its own lattice constant, with r²SCAN+rVV10's c/a. In the DFT code each final energy had a search for lower electronic states with collinear spins, which doesn't try every magnetic order. There is no spin–orbit, zero-point or thermal term, and no vibrations were calculated. The free atom is in each method's lowest state, which needn't be the real atom's.", "search": "The learned potentials PET-MAD-S v1.6.0 and PET-OMat-S v1.0.0 (with D3) relaxed 200 random, grown and altered starts, and any that split or came within 4.3 Å of its periodic image was dropped. r²SCAN+rVV10 at 450 eV on a 2×2 k-mesh shifted off Γ began to relax 16 of their low structures, and went on with 5, of which 2 had the full settings. A potential also chose some of the relaxations' steps, but every structure here ends on DFT's own forces (at most 0.06 eV/Å, or 0.08 in the other relaxed methods).", "definitions": "A cluster is heaped if an atom sits on top of others, or stands over 1.2 Å above one and clearly further from the slab, so an upright one counts. Any other is called flat, and can be tilted, puckered or even three-dimensional. Either may be a saddle. One under which a bond of the slab has parted counts apart, as reacted. Reactions, alloying and defects weren't searched for. But for their difference, the energies are of the lower of flat and heaped, and a positive binding is a gain.", "known_errors": "This method missed our own marks against measurements. In r²SCAN+rVV10, dimers' binding on metals had a median error of 47% (0.09 eV; always guessing the measured median gives 34%), too strong in 6 of 14, with the right sign in 10 of 11 changes over 0.1 eV. Lone atoms' binding, nearly all on metals, had a median error of 26% (0.53 eV; always guessing the measured median gives 15%), too strong in 21 of 26, with the right sign in 48 of 62 changes over 0.1 eV. Whether the flat cluster of six is the lower gave the observed wetting in 50 of 59 pairs, and wrongly said 'wets' in 9 and 'does not wet' in 0, while guessing that metals alone are wetted gets 50. No nitride, silica or passivated face was among these. A search of twice the effort from another seed, on 25 random pairs of this sort, ended over 0.1 eV lower for 8 of 129 structures and as much higher for 1 (by at most 1.2 eV, or 11% of that one's binding against free atoms). It found 6 forms that the first hadn't, and missed 3. With a denser mesh (and a metal one layer thicker) or a wider sheet, the binding per atom of 12 clusters of four against free atoms moved by at most 0.09 eV (2%). Heaped less flat moved by at most 0.11 eV (10% of its mean size), but for one case whose new search missed the lowest heap, by 2.0 eV.", "doubts": ["Some of these results are doubtful; see the notes after them."], "energies_eV": {"heaped less flat, for the whole cluster (positive if flat is lower)": {"r²SCAN+rVV10": 1.71, "RPBE": 1.38, "PBEsol": 1.66}, "binding per atom, against lone adatoms": {"r²SCAN+rVV10": 0.51, "RPBE": 0.39, "PBEsol": 0.56}, "binding of the last atom, against a lone adatom": {"r²SCAN+rVV10": 0.91, "RPBE": 0.71, "PBEsol": 0.95}, "energy per atom over the bulk metal": {"r²SCAN+rVV10": 0.37, "RPBE": 0.22, "PBEsol": 0.4}, "binding per atom, against free atoms": {"r²SCAN+rVV10": 5.42, "RPBE": 4.76, "PBEsol": 6.28}, "binding against two clusters, of 4 and 2 atoms": {"r²SCAN+rVV10": 1.4, "RPBE": 1.07, "PBEsol": 1.42}, "binding against two clusters, of 3 and 3 atoms": {"r²SCAN+rVV10": 1.31, "RPBE": 1.05, "PBEsol": 1.41}}, "agreement_on_the_sign": {"heaped less flat, for the whole cluster (positive if flat is lower)": "all 3 methods agree", "binding per atom, against lone adatoms": "all 3 methods agree"}, "structures_in_r²SCAN+rVV10": {"surface_cell_ang": [[10.79, 0.0], [5.39, 9.34]], "flat": {"shape": "planar", "raised_atoms": 0, "distances_between_neighbours_ang": [2.63, 2.63, 2.63, 2.63, 2.64, 2.64, 2.68, 2.68, 2.68], "each_atom's_nearest_in_the_slab_ang": ["Ru 2.54, Ru 2.56, Ru 2.56", "Ru 2.51, Ru 2.51, Ru 2.58", "Ru 2.54, Ru 2.56, Ru 2.56", "Ru 2.51, Ru 2.51, Ru 2.58", "Ru 2.54, Ru 2.56, Ru 2.56", "Ru 2.51, Ru 2.51, Ru 2.58"], "heights_over_the_clean_slab's_highest_atom_but_H_ang": [2.07, 1.98, 2.07, 1.98, 2.06, 1.98], "largest_move_of_a_slab_atom_but_H_ang": 0.09, "bader_charge_e": -0.82, "atoms'_Hirshfeld_moments_muB": [0.4, 0.4, 0.4, 0.4, 0.4, 0.4], "moment_of_the_cell_muB": 3.7, "work_function_eV": 4.45, "binding_within_the_cluster_lifted_off_and_frozen_eV": 13.36, "binding_of_that_frozen_cluster_to_the_slab_eV": 19.15, "distance_to_its_periodic_image_ang": 5.5, "atoms_from_its_middle_ang": ["Rh -1.34 0.77 0.04", "Rh 0.00 3.04 -0.04", "Rh 0.00 -1.55 0.04", "Rh -2.63 -1.52 -0.04", "Rh 1.34 0.77 0.04", "Rh 2.63 -1.52 -0.04"], "nearest_slab_atoms_ang": ["Ru 1.43 2.34 -1.98", "Ru 2.74 0.07 -1.98", "Ru -1.32 -2.41 -1.98", "Ru -2.75 0.07 -1.98", "Ru 1.31 -2.41 -1.98", "Ru -1.43 2.34 -1.98", "Ru 0.00 0.00 -1.97", "Ru 4.10 -2.37 -1.98", "Ru 0.00 4.74 -1.98", "Ru -4.11 -2.37 -1.99"]}, "heaped": {"shape": "three-dimensional", "raised_atoms": 1, "distances_between_neighbours_ang": [2.42, 2.46, 2.48, 2.57, 2.58, 2.61, 2.62, 2.75, 3.02, 3.05, 3.29], "each_atom's_nearest_in_the_slab_ang": ["Ru 2.51, Ru 2.54, Ru 2.64", "Ru 2.51, Ru 2.54, Ru 2.65", "Ru 2.51, Ru 2.53, Ru 2.55", "Ru 2.49, Ru 2.54, Ru 2.54", "Ru 2.48, Ru 2.48, Ru 2.63", "Ru 3.69"], "heights_over_the_clean_slab's_highest_atom_but_H_ang": [2.03, 2.04, 2.03, 2.01, 2.0, 3.77], "largest_move_of_a_slab_atom_but_H_ang": 0.09, "bader_charge_e": -0.57, "atoms'_Hirshfeld_moments_muB": [0.0, 0.0, 0.2, 0.2, 0.2, 0.5], "moment_of_the_cell_muB": 0.9, "work_function_eV": 4.34, "binding_within_the_cluster_lifted_off_and_frozen_eV": 14.73, "binding_of_that_frozen_cluster_to_the_slab_eV": 16.07, "distance_to_its_periodic_image_ang": 5.7, "atoms_from_its_middle_ang": ["Rh -2.56 -0.93 -0.28", "Rh 2.53 -0.92 -0.27", "Rh -1.37 1.40 -0.29", "Rh 1.38 1.42 -0.30", "Rh -0.01 -1.30 -0.31", "Rh 0.03 0.34 1.46"], "nearest_slab_atoms_ang": ["Ru -1.36 -1.88 -2.31", "Ru 1.35 -1.88 -2.31", "Ru 1.35 2.93 -2.28", "Ru -1.36 2.92 -2.28", "Ru -2.75 0.58 -2.27", "Ru 2.74 0.57 -2.28", "Ru -0.01 0.51 -2.22", "Ru -4.05 -1.81 -2.27", "Ru 4.04 -1.80 -2.27"]}}, "lone_adatom": {"binding_against_the_free_atom_eV": {"r²SCAN+rVV10": 4.91, "RPBE": 4.37, "PBEsol": 5.71}, "in_r²SCAN+rVV10": {"each_atom's_nearest_in_the_slab_ang": ["Ru 2.43, Ru 2.43, Ru 2.43"], "heights_over_the_clean_slab's_highest_atom_but_H_ang": [1.79], "largest_move_of_a_slab_atom_but_H_ang": 0.15, "bader_charge_e": -0.18, "atoms'_Hirshfeld_moments_muB": [0.0], "moment_of_the_cell_muB": 0.0, "work_function_eV": 4.79}}, "free_atom's_unpaired_electrons": {"r²SCAN+rVV10": 3.0, "RPBE": 3.0, "PBEsol": 3.0}, "bulk_metal_cohesive_energy_eV": {"r²SCAN+rVV10": 5.79, "RPBE": 4.99, "PBEsol": 6.68}, "clean_slab_in_r²SCAN+rVV10": {"work_function_eV": 5.15}, "other_runs": "Those of the lone adatom, the clean slab and the other references are in this pair's record of two atoms, and each smaller cluster's in its own.", "notes_on_the_results": {"doubts": ["With 4 Rh a learned potential gave a lower structure that came too near its periodic image, such as an endless chain, so a larger cell may hold a lower and longer shape.", "The program questioned the state or energy of the flat cluster of 5 in r²SCAN+rVV10 (unconfirmed_state) and the flat cluster in r²SCAN+rVV10 (unconfirmed_state)."]}, "run_times": ["search for a cluster's structures on the learned potential PET-MAD-S v1.6.0 (70 atoms): 657 s on 8 vCPUs (AMD EPYC).", "search for a cluster's structures on the learned potential PET-OMat-S v1.0.0 (70 atoms): 204 s on 8 vCPUs (Intel Xeon).", "r²SCAN+rVV10 points of a first look at a cluster (first steps chosen on PET-MAD-S v1.6.0, corrected to them), in the DFT code, 8 runs (70 atoms): 390 to 674 s each on 8 vCPUs (AMD EPYC, Intel Xeon).", "r²SCAN+rVV10 points of a first look at a cluster (first steps chosen on PET-OMat-S v1.0.0, corrected to them), in the DFT code, 8 runs (70 atoms): 310 to 579 s each on 8 vCPUs (AMD EPYC, Intel Xeon).", "r²SCAN+rVV10 points that relax a cluster (first steps chosen on PET-MAD-S v1.6.0, corrected to them), in the DFT code, 2 runs (70 atoms): 257 to 668 s each on 8 vCPUs (AMD EPYC).", "r²SCAN+rVV10 points that relax a cluster (first steps chosen on PET-OMat-S v1.0.0, corrected to them), in the DFT code (70 atoms): 1,224 s on 8 vCPUs (AMD EPYC).", "r²SCAN+rVV10 points that relax a cluster, with the search for lower states (first steps chosen on PET-MAD-S v1.6.0, corrected to them), in the DFT code (70 atoms): 1,865 s on 16 vCPUs (Intel Xeon).", "r²SCAN+rVV10 points that relax a cluster, with the search for lower states (first steps chosen on PET-OMat-S v1.0.0, corrected to them), in the DFT code (70 atoms): 1,604 s on 16 vCPUs (AMD EPYC).", "RPBE points that relax a cluster, with the search for lower states (first steps chosen on PET-MAD-S v1.6.0, corrected to them), in the DFT code (70 atoms): 985 s on 16 vCPUs (Intel Xeon).", "PBEsol points that relax a cluster, with the search for lower states (first steps chosen on PET-MAD-S v1.6.0, corrected to them), in the DFT code (70 atoms): 373 s on 16 vCPUs (Intel Xeon).", "r²SCAN+rVV10 single points of a cluster lifted off its slab, with the search for lower states, in the DFT code, 2 runs (6 atoms): 487 to 1,048 s each on 8 vCPUs (Intel Xeon).", "RPBE points that relax a cluster, with the search for lower states (first steps chosen on PET-OMat-S v1.0.0, corrected to them), in the DFT code (70 atoms): 1,438 s on 16 vCPUs (Intel Xeon).", "PBEsol points that relax a cluster, with the search for lower states (first steps chosen on PET-OMat-S v1.0.0, corrected to them), in the DFT code (70 atoms): 1,675 s on 16 vCPUs (Intel Xeon)."]}